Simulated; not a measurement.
{"series": "Selective deposition: CoCp(CO)₂ [dicarbonyl(cyclopentadienyl)cobalt] on a layer of SiMe₃(NMe₂) [(dimethylamino)trimethylsilane] on each surface", "what_changes": "the surface", "about": "These values are gathered from the members' own records, and the series may have further members that aren't given here. A pair of members is compared in the methods that have both. The methods disagree on it if two put it in opposite orders, each by more than any stated margin, and it's otherwise too close to tell if one is within that margin. Signs are counted likewise. A percentage is null where the mean size is within the margin. Agreement between methods doesn't show that they're right.", "quantities": [{"quantity": "the whole precursor's adsorption energy on the full layer, in eV", "methods_and_checks": ["Plane-wave PAW DFT on slabs in the DFT code. Learned potentials proposed the structures, r²SCAN+rVV10 converged them, and any other method is a single point on those. Energies have no zero-point terms. Each member has the fastest of its searched reactions, by transition-state theory at 250 °C and 10 Pa, so the sort can change along the series. A product can fall back until its by-product leaves, or until a further step uses it up, which is assumed to take a second. An H atom that splits off an arriving molecule on a metal is assumed not to return. The layer is one packing in a small periodic cell, on an ideal slab, and a missing molecule repeats in every cell. A real layer has a range of gaps, and boundaries and dirt, and can spread aside to make room. A co-reactant can also change it, as by hydrolysing a silane's remaining ligands. So these numbers don't say whether a real film grows. No barrier in a layer has been checked against a measurement. Forty cases on layers were searched again, from another seed and with twice the effort. In r²SCAN+rVV10, 76 bound states moved by 0.06 eV on average (5% of the binding), and three were lower by 0.2 to 0.9 eV. 126 reactions' tops moved by 0.15 eV (13% of their mean distance from the gas's level): 12 were lower by 0.2 to 1.3 eV, and 14 higher by 0.2 to 1.0. So the fastest rate at 250 °C moved over a hundredfold on 17 of 75 faces. Both searches share their potentials and their rules for sites, and can miss the same path. These are calculated steps on ideal slabs, and no forecast of whether or where a film grows, even where the methods agree. A rule that we built on such steps called 22 of 50 published cases of selective deposition rightly (44%), where always saying “no selectivity” gets 25."], "members": [{"member": "amorphous SiO₂ with 4.1 OH per nm²", "r²SCAN+rVV10": -0.54, "rev-vdW-DF2": -0.46, "optB88-vdW": -0.71, "HSE06-D3(BJ)": -0.54, "ωB97M-V": -0.62}, {"member": "bare Co(0001)", "r²SCAN+rVV10": -1.76, "rev-vdW-DF2": -1.57, "optB88-vdW": -1.62}, {"member": "bare Ru(0001)", "r²SCAN+rVV10": -0.43, "rev-vdW-DF2": -0.33, "optB88-vdW": -0.5}, {"member": "methylated amorphous SiO₂ (a model of SiOCH), with 2.8 Si–CH₃ and 1.4 OH per nm²", "r²SCAN+rVV10": -0.78, "rev-vdW-DF2": -0.66, "optB88-vdW": -1.0, "HSE06-D3(BJ)": -0.85, "ωB97M-V": -0.88}], "agreement": {"margin": 0.1, "all methods": {"on_each_member's_sign": {"agree": 4, "disagree": 0}, "on_each_pair's_order": {"agree": 6, "disagree": 0}}, "rev-vdW-DF2 against r²SCAN+rVV10": {"on_each_member's_sign": {"agree": 4, "disagree": 0}, "on_each_pair's_order": {"agree": 6, "disagree": 0}, "mean_difference": 0.122, "mean_absolute_difference_as_percent_of_the_mean_size": 14.0, "mean_absolute_difference_in_changes_between_members_as_percent_of_their_mean_size": 8.3}, "optB88-vdW against r²SCAN+rVV10": {"on_each_member's_sign": {"agree": 4, "disagree": 0}, "on_each_pair's_order": {"agree": 6, "disagree": 0}, "mean_difference": -0.08, "mean_absolute_difference_as_percent_of_the_mean_size": 17.1, "mean_absolute_difference_in_changes_between_members_as_percent_of_their_mean_size": 27.9}, "HSE06-D3(BJ) against r²SCAN+rVV10": {"on_each_member's_sign": {"agree": 2, "disagree": 0}, "on_each_pair's_order": {"agree": 1, "disagree": 0}, "mean_difference": -0.035, "mean_absolute_difference_as_percent_of_the_mean_size": 5.3, "mean_absolute_difference_in_changes_between_members_as_percent_of_their_mean_size": 29.2}, "ωB97M-V against r²SCAN+rVV10": {"on_each_member's_sign": {"agree": 2, "disagree": 0}, "on_each_pair's_order": {"agree": 1, "disagree": 0}, "mean_difference": -0.09, "mean_absolute_difference_as_percent_of_the_mean_size": 13.6, "mean_absolute_difference_in_changes_between_members_as_percent_of_their_mean_size": 8.3}}}, {"quantity": "the whole precursor's adsorption energy on the layer with one molecule missing, in eV", "methods_and_checks": ["Plane-wave PAW DFT on slabs in the DFT code. Learned potentials proposed the structures, r²SCAN+rVV10 converged them, and any other method is a single point on those. Energies have no zero-point terms. Each member has the fastest of its searched reactions, by transition-state theory at 250 °C and 10 Pa, so the sort can change along the series. A product can fall back until its by-product leaves, or until a further step uses it up, which is assumed to take a second. An H atom that splits off an arriving molecule on a metal is assumed not to return. The layer is one packing in a small periodic cell, on an ideal slab, and a missing molecule repeats in every cell. A real layer has a range of gaps, and boundaries and dirt, and can spread aside to make room. A co-reactant can also change it, as by hydrolysing a silane's remaining ligands. So these numbers don't say whether a real film grows. No barrier in a layer has been checked against a measurement. Forty cases on layers were searched again, from another seed and with twice the effort. In r²SCAN+rVV10, 76 bound states moved by 0.06 eV on average (5% of the binding), and three were lower by 0.2 to 0.9 eV. 126 reactions' tops moved by 0.15 eV (13% of their mean distance from the gas's level): 12 were lower by 0.2 to 1.3 eV, and 14 higher by 0.2 to 1.0. So the fastest rate at 250 °C moved over a hundredfold on 17 of 75 faces. Both searches share their potentials and their rules for sites, and can miss the same path. These are calculated steps on ideal slabs, and no forecast of whether or where a film grows, even where the methods agree. A rule that we built on such steps called 22 of 50 published cases of selective deposition rightly (44%), where always saying “no selectivity” gets 25."], "members": [{"member": "amorphous SiO₂ with 4.1 OH per nm²", "r²SCAN+rVV10": -0.64, "rev-vdW-DF2": -0.59, "optB88-vdW": -0.84, "HSE06-D3(BJ)": -0.68, "ωB97M-V": -0.69}, {"member": "bare Co(0001)", "r²SCAN+rVV10": -2.8, "rev-vdW-DF2": -2.72, "optB88-vdW": -2.72}, {"member": "bare Ru(0001)", "note": "No sound bound state of the whole precursor was found, but a pose reacted as DFT relaxed it."}], "agreement": {"margin": 0.1, "all methods": {"on_each_member's_sign": {"agree": 2, "disagree": 0}, "on_each_pair's_order": {"agree": 1, "disagree": 0}}, "rev-vdW-DF2 against r²SCAN+rVV10": {"on_each_member's_sign": {"agree": 2, "disagree": 0}, "on_each_pair's_order": {"agree": 1, "disagree": 0}, "mean_difference": 0.065, "mean_absolute_difference_as_percent_of_the_mean_size": 3.8, "mean_absolute_difference_in_changes_between_members_as_percent_of_their_mean_size": 1.4}, "optB88-vdW against r²SCAN+rVV10": {"on_each_member's_sign": {"agree": 2, "disagree": 0}, "on_each_pair's_order": {"agree": 1, "disagree": 0}, "mean_difference": -0.06, "mean_absolute_difference_as_percent_of_the_mean_size": 8.1, "mean_absolute_difference_in_changes_between_members_as_percent_of_their_mean_size": 13.0}}}, {"quantity": "the energy of the fastest reaction's top on the layer with one molecule missing, from the reactants, in eV", "methods_and_checks": ["Plane-wave PAW DFT on slabs in the DFT code. Learned potentials proposed the structures, r²SCAN+rVV10 converged them, and any other method is a single point on those. Energies have no zero-point terms. Each member has the fastest of its searched reactions, by transition-state theory at 250 °C and 10 Pa, so the sort can change along the series. A product can fall back until its by-product leaves, or until a further step uses it up, which is assumed to take a second. An H atom that splits off an arriving molecule on a metal is assumed not to return. The layer is one packing in a small periodic cell, on an ideal slab, and a missing molecule repeats in every cell. A real layer has a range of gaps, and boundaries and dirt, and can spread aside to make room. A co-reactant can also change it, as by hydrolysing a silane's remaining ligands. So these numbers don't say whether a real film grows. No barrier in a layer has been checked against a measurement. Forty cases on layers were searched again, from another seed and with twice the effort. In r²SCAN+rVV10, 76 bound states moved by 0.06 eV on average (5% of the binding), and three were lower by 0.2 to 0.9 eV. 126 reactions' tops moved by 0.15 eV (13% of their mean distance from the gas's level): 12 were lower by 0.2 to 1.3 eV, and 14 higher by 0.2 to 1.0. So the fastest rate at 250 °C moved over a hundredfold on 17 of 75 faces. Both searches share their potentials and their rules for sites, and can miss the same path. These are calculated steps on ideal slabs, and no forecast of whether or where a film grows, even where the methods agree. A rule that we built on such steps called 22 of 50 published cases of selective deposition rightly (44%), where always saying “no selectivity” gets 25."], "members": [{"member": "amorphous SiO₂ with 4.1 OH per nm²", "note": "CoCp(CO)₂ → Co(C₅H₅)(CO)* + CO. Its top is a constrained structure, and no saddle.", "r²SCAN+rVV10": 1.51, "rev-vdW-DF2": 1.68, "optB88-vdW": 1.32, "HSE06-D3(BJ)": 1.14, "ωB97M-V": 0.84}, {"member": "bare Co(0001)", "note": "CoCp(CO)₂ → Co(C₅H₅)(CO)* + CO*.", "r²SCAN+rVV10": -2.72, "rev-vdW-DF2": -2.53, "optB88-vdW": -2.57}, {"member": "bare Ru(0001)", "note": "CoCp(CO)₂ → Co(C₅H₅)(CO)* + CO*.", "rev-vdW-DF2": -2.76, "optB88-vdW": -2.96}]}]}